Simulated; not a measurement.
{"film": "amorphous In–Ga oxide (In:Ga = 1:1)", "defect": "one added F", "series": "Added F atoms in amorphous In–Ga oxide (In:Ga = 1:1), from site to site", "method": "Plane-wave PAW DFT in our DFT code, at the one k-point (¼, ¼, ¼) and at the film's own fixed lattice. r²SCAN found the structures, with the middle of a smooth cutoff at 330 eV in the searches and then at 540 eV. HSE06, DD-PBE0 and HISS are single points at those structures, at 510 eV. DD-PBE0 has 1/ε∞ = 0.275 of exact exchange, by the film's calculated ε∞, and HISS is a double range-separated hybrid. An even number of electrons was relaxed without spin, and then tested for a lower magnetic state in r²SCAN, but not in the hybrids. \"HSE06, relaxed\" is no single point, but has each structure converged again in HSE06. At each charge DFT relaxed starting structures about the site. Where a first round of those gave a form of the wanted sort, with an even number of electrons, a learned potential proposed more. The lowest form of that sort was taken, which needn't be the lowest in the cell. Where hops were searched, it then settled, step by step, into any lower minimum that it reaches with its charge kept, either over less than 0.2 eV or, if that minimum is no hop away, by a way no higher than its lowest hop. The film wasn't annealed about it. Only the ion F⁻ was searched, between the film's atoms or in the place of an O that it pushes out. The first starts lay within about 3.5 Å of the chosen O, and were followed wherever they relaxed to. A hop moves the defect by over 1.5 Å, or changes which anions are bonded to each other. It keeps its charge all the way, and in r²SCAN has a barrier back of at least 0.15 eV. Ways on which the charge leaves for a band weren't aimed at, and don't count. A move of under 2.5 Å counts only if the ion both loses a metal and gains one. Changing places with an O was hardly searched. A hop may only cross the void that it's in, and leaving that can take several times as much, so the lowest doesn't show how mobile it is. A hop's barrier is r²SCAN's highest saddle over the start, with no zero-point energy or correction for images. Where it has several, those within 0.1 eV of that one were tested too, and some lower ones, as where its prefactor is large. Its rate adds the waiting time over any of them that lengthens the wait by a quarter or more in some method. An untested one may still be the slowest. A rate is along that one way, and counts no time in any minimum but the start. A hop's end may fall further. A single hop may be undone, so these aren't the activation energies of diffusion. Climbing-image nudged elastic bands (NEBs) ran towards the likeliest neighbouring minima. A saddle was sought at each hump, and any that converged was relaxed down both sides, until saddles, or NEBs with no hump, joined the two ends, or a few rounds had run. The lowest hops found are given, with each sort of end in turn. Rates are from harmonic transition-state theory with quantum modes and no thermal expansion, times Skodje and Truhlar's tunnelling factor for a parabolic barrier. A prefactor is one saddle's rate divided by exp(−barrier/kT), so it includes the zero-point energy, which the barrier leaves out. Every method's rate has r²SCAN's prefactor, in which any other mode within 15 cm⁻¹ of zero counts as 15. The modes are the whole cell's, at the lower cutoff. Structures and charges are r²SCAN's. A way that was still unjoined after a few rounds of NEBs was dropped, unless those put it under every joined hop, in which case more were run. In, Ga and Zn count as bonded to O, F or N within 2.65, 2.35 and 2.5 Å, and to Cl within 0.35 more. Two anions are bonded within 2.1 Å, or 2.3 with Cl. A metal's count of O leaves out an added O₂. Its bond to O is broken or made if it passes that length by 0.15 Å on both sides.", "film's_making": "The film is modelled by 8 cubic, periodic and stoichiometric cells of 180 atoms, with no surface and no hydrogen of their own. A learned potential cooled each from a melt, at 10 K/ps from 1,900 to 700 K, at no pressure. r²SCAN relaxed the cells to zero pressure, though a cube keeps a shear stress of about 1 GPa, and aged them: it put a vacancy (neutral, and +2) or a proton at each O, or a hydride beside each metal atom, relaxed, undid that and relaxed again, and kept any form that was over 0.04 eV lower with no O–O or metal–metal bond. A wider search can still find lower ones. A sputtered or ALD film isn't made so, and its structure may differ.", "known_errors": "At 14 sites of seven such defects in two compositions, r²SCAN's search was repeated with about twice the starts and paths. Two, of F and Cl in an O's place, found lower starts and hadn't ended. Of the others' 14 lowest barriers, eight stayed within 0.05 eV, and six fell, by 3 to 23%, so a lower hop is often missed. Converged again in cells four times as large, in r²SCAN at the lower cutoff, 13 barriers moved by 0.06 eV (root mean square; 4% of their mean), and one of them by about 20%. Another, which moves 26 atoms, didn't converge there. At the same structures, 94 r²SCAN barriers, none of them O₂'s, differed in VASP by 0.05 eV (root mean square; 4% of their mean), and the oxide ion's by 9%. Against the RPA at the same structures, 131 barriers of F, Cl, N₂ and the oxide ion differed by 8% in r²SCAN, 4% in HSE06, 5% in DD-PBE0 and 14% in HISS (root mean squares, over their mean of 1.3 eV). These defects' prefactors weren't tested, and nor was the harmonic approximation.", "lab_check": "We know of no measured barrier or rate that is surely this defect's, so these values are unchecked.", "cell": {"atoms": "In36 Ga36 O108", "side_Å": 13.21, "film's_density_g/cm³": 6.02}, "site": "cell 2, site 170, an O that was chosen at random, apart from its cell's others", "charges": [{"charge": "−1", "start": {"it_is": "a fluoride ion", "its_anions": [{"atom": "F", "its_metals_(and_how_many_O_each_has)": "In at 2.22 Å (4 O), In at 2.38 Å (5 O), In at 2.44 Å (6 O)", "Bader_charge_e": -0.81}]}, "search": "63 relaxations at neighbouring places, 51 NEBs and 49 saddles, some of which may be the same", "hops": [{"hop": "F moves to another place", "its_move_Å": 2.93, "its_metals": {"kept": "In", "lost": "In2", "gained": "Ga2"}, "saddles_on_the_way": 3, "film's_change": {"furthest_move": "F by 2.93 Å", "move_over_0.5_Å": "1 F, 5 O and 1 In", "bonds_broken": "2 In–O and 3 Ga–O", "bonds_made": "2 In–O"}, "saddle": {"its_unstable_mode_moves_most": "F", "its_anions": [{"atom": "F", "its_metals_(and_how_many_O_each_has)": "In at 2.07 Å (5 O)", "Bader_charge_e": -0.81}], "atoms_within_3.5_Å_of_the_moving_F_xyz": "F 0.00 0.00 0.00; In 0.40 -0.93 -1.80; O -0.63 1.13 2.13; Ga -0.47 -0.70 2.45; O 2.31 -0.06 -1.46; O -0.37 -2.32 1.43; O -1.57 -1.66 -1.56; O 2.21 0.62 1.56; Ga -1.70 -2.30 0.14; O -2.40 1.52 -0.70; In 1.30 2.46 1.14; Ga -1.95 2.15 1.05; Ga 3.17 -0.15 0.21; O -0.63 0.47 -3.13; O 1.09 -2.91 -0.96; O -3.03 -1.22 0.77; O -0.52 3.32 0.41; In -3.29 -0.27 -1.13", "imaginary_wavenumber_cm⁻¹": 85}, "end": {"it_is": "a fluoride ion", "its_anions": [{"atom": "F", "its_metals_(and_how_many_O_each_has)": "Ga at 1.85 Å (3 O), Ga at 2.28 Å (4 O), In at 2.64 Å (5 O)", "Bader_charge_e": -0.8}]}, "end_over_the_start_eV": {"r²SCAN": 0.29, "HSE06": 0.16, "DD-PBE0": 0.12, "HISS": -0.03, "HSE06, relaxed": 0.2}, "barrier_eV": {"r²SCAN": 0.5, "HSE06": 0.36, "DD-PBE0": 0.33, "HSE06, relaxed": 0.41}, "barrier's_range_across_methods": {"eV": 0.34, "percent_of_their_mean": 98}, "zero-point_change_eV": 0.07, "other_saddles_that_slow_it": [{"over_r²SCAN's_highest_eV": {"r²SCAN": -0.05, "HSE06": -0.01, "DD-PBE0": 0.0, "HISS": 0.05}, "imaginary_wavenumber_cm⁻¹": 107, "zero-point_change_eV": 0.05, "prefactor_THz": {"100 °C": 0.19, "250 °C": 0.24, "400 °C": 0.27}}], "rates": {"100 °C": {"prefactor_THz": 0.041, "log10_of_the_rate_per_second": {"r²SCAN": 3.9, "HSE06": 5.7, "DD-PBE0": 6.1, "HISS": 8.2, "HSE06, relaxed": 5.0}, "range_in_decades": 4.4}, "250 °C": {"prefactor_THz": 0.056, "log10_of_the_rate_per_second": {"r²SCAN": 5.9, "HSE06": 7.2, "DD-PBE0": 7.5, "HISS": 9.0, "HSE06, relaxed": 6.7}, "range_in_decades": 3.1}, "400 °C": {"prefactor_THz": 0.063, "log10_of_the_rate_per_second": {"r²SCAN": 7.0, "HSE06": 8.0, "DD-PBE0": 8.3, "HISS": 9.5, "HSE06, relaxed": 7.6}, "range_in_decades": 2.4}}, "notes": ["Its rates count the other saddle given too, while the barrier and the prefactor beside them are those of r²SCAN's highest alone. A height over it is from single points at both saddles, as the search left them, with spin tested only at a narrow gap. Relaxed HSE06 takes HSE06's."]}, {"hop": "F moves to another place", "its_move_Å": 2.25, "its_metals": {"kept": "In", "lost": "In2", "gained": "InGa"}, "saddles_on_the_way": 2, "film's_change": {"furthest_move": "F by 2.25 Å", "move_over_0.5_Å": "1 F, 5 O and 1 In", "bonds_broken": "2 In–O and 1 Ga–O", "bonds_made": "1 In–O and 2 Ga–O"}, "saddle": {"its_unstable_mode_moves_most": "Ga", "its_anions": [{"atom": "F", "its_metals_(and_how_many_O_each_has)": "In at 2.20 Å (5 O), In at 2.28 Å (5 O)", "Bader_charge_e": -0.81}], "atoms_within_3.5_Å_of_the_moving_F_xyz": "F 0.00 0.00 0.00; In 0.12 0.44 2.16; In 1.96 -0.27 -1.14; O 1.46 -2.10 -0.40; O -1.63 1.59 1.45; In -2.33 0.41 -1.39; O -1.10 2.06 -1.49; O 2.62 1.15 0.29; O -1.55 -1.41 -2.13; In -0.44 -2.81 -0.91; O 1.16 -1.40 2.56; Ga 1.68 2.75 0.39; O -1.60 -0.84 2.78; O -3.32 -0.34 0.29; Ga -1.74 2.90 0.08; O 1.62 0.86 -2.85; Ga 2.23 -2.22 1.33; O 1.20 2.28 2.33", "imaginary_wavenumber_cm⁻¹": 113}, "end": {"it_is": "a fluoride ion", "its_anions": [{"atom": "F", "its_metals_(and_how_many_O_each_has)": "Ga at 2.01 Å (5 O), In at 2.17 Å (5 O), In at 2.23 Å (5 O)", "Bader_charge_e": -0.79}]}, "end_over_the_start_eV": {"r²SCAN": 0.86, "HSE06": 0.93, "DD-PBE0": 0.94, "HISS": 1.01, "HSE06, relaxed": 0.99}, "barrier_eV": {"r²SCAN": 1.17, "HSE06": 1.19, "DD-PBE0": 1.2, "HISS": 1.26, "HSE06, relaxed": 1.24}, "barrier's_range_across_methods": {"eV": 0.1, "percent_of_their_mean": 8}, "zero-point_change_eV": -0.02, "other_saddles_that_slow_it": [{"over_r²SCAN's_highest_eV": {"r²SCAN": -0.09, "HSE06": -0.08, "DD-PBE0": -0.09, "HISS": -0.08}, "imaginary_wavenumber_cm⁻¹": 40, "zero-point_change_eV": -0.02, "prefactor_THz": {"100 °C": 11.0, "250 °C": 9.9, "400 °C": 9.6}}], "rates": {"100 °C": {"prefactor_THz": 15.0, "log10_of_the_rate_per_second": {"r²SCAN": -2.6, "HSE06": -2.9, "DD-PBE0": -3.1, "HISS": -4.0, "HSE06, relaxed": -3.7}, "range_in_decades": 1.3}, "250 °C": {"prefactor_THz": 14.0, "log10_of_the_rate_per_second": {"r²SCAN": 1.8, "HSE06": 1.6, "DD-PBE0": 1.5, "HISS": 0.9, "HSE06, relaxed": 1.1}, "range_in_decades": 1.0}, "400 °C": {"prefactor_THz": 14.0, "log10_of_the_rate_per_second": {"r²SCAN": 4.3, "HSE06": 4.1, "DD-PBE0": 4.0, "HISS": 3.5, "HSE06, relaxed": 3.7}, "range_in_decades": 0.8}}, "notes": ["Its rates count the other saddle given too, while the barrier and the prefactor beside them are those of r²SCAN's highest alone. A height over it is from single points at both saddles, as the search left them, with spin tested only at a narrow gap. Relaxed HSE06 takes HSE06's."]}], "barriers_of_the_other_hops_that_were_found,_in_r²SCAN_at_the_lower_cutoff_eV": [1.47, 1.74, 1.89, 2.13, 2.37, 2.42, 2.46, 2.54], "notes": ["It also shifts to and from a neighbouring place, over less than 0.2 eV and with too low a barrier back to count as a hop.", "While its hops were searched, it settled 0.10 eV under the first search's lowest form, in r²SCAN, and they start from there.", "r²SCAN's search also met a minimum 0.36 eV under the start, with the defect 0.1 Å away and 10 of the atoms moved by over 0.5 Å."]}], "note_on_the_runs": "A run of rough relaxations has up to four, with the time of all and the steps of the longest.", "run_times": ["rough r²SCAN relaxations of a search, in our DFT code, 18 runs (181 atoms): 107 to 1,386 s each on 4 vCPUs (AMD EPYC, Intel Xeon).", "rough r²SCAN bands, with their saddles and descents, in our DFT code, 51 runs (181 atoms): 288 to 9,342 s each on 4 vCPUs (AMD EPYC, Intel Xeon).", "r²SCAN saddle search and single point, in our DFT code, 2 runs (181 atoms): 407 to 555 s each on 8 vCPUs (Intel Xeon).", "single points in HSE06, DD-PBE0, HISS, with the search for lower states, in our DFT code, 4 runs (181 atoms): 42 to 56 s each on one H100.", "HSE06 saddle search and single point, in our DFT code, 2 runs (181 atoms): 35 s each on one H100.", "r²SCAN relaxation and single point, in our DFT code, 2 runs (181 atoms): 334 to 472 s each on 8 vCPUs (Intel Xeon).", "HSE06 relaxation and single point, in our DFT code, 2 runs (181 atoms): 25 to 26 s each on one H100.", "the whole cell's rough r²SCAN force constants, by finite differences, in our DFT code, 6 runs (181 atoms): 236 to 291 s each on one H100.", "single points in r²SCAN, HSE06, DD-PBE0, HISS, with the search for lower states, in our DFT code, 5 runs (181 atoms): 45 to 54 s each on one H100."]}